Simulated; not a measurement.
{"formula": "KYTiO4", "space_group": "Pbcm", "property": "orbital make-up of the electronic states", "method": {"name": "r²SCAN, with Löwdin's projections of the states", "program": "our DFT code", "known_error": "In our tests on 61 crystals, our DFT code and VASP agreed within 0.05 eV on a centre and 1 point on a share nine times in ten, but another choice of orbitals often changes a share by 10 to 60% of itself, and typically moves a centre by 0.1 eV, or by 0.3 for an early metal's d and 0.7 for a metal's p."}, "notes": ["Our DFT code projects the states on free atoms' orbitals, made orthogonal by Löwdin's method, and our own script averages over energy, so counts and shares are approximate.", "A shell's centre is the mean energy of the middle 80% of its filled states, over all its element's atoms, and its marks are the means around their 10% and 90% points. Its count includes its share of the bonds, so a formally empty shell has one too.", "What a shell has below the lowest energy that is counted, as in the 2s bands of N, O and F, is left out, so its count can be short.", "Energies are from the valence-band top, and states are counted down to −12 eV, or −17 for K 3p. A shell may have gaps between its marks, so its centre is a mean and needn't be a level. Weight in a distant band can pull a mark far out, and the centre too.", "The shares of the highest filled and the lowest empty state are means over any states that are degenerate with them. Those within 0.3 eV can differ, since a flatter band nearby can outweigh that state.", "The rest of the states lies in shells that aren't named, such as most elements' outer s, or in no orbital, as between the atoms. Most metals' empty p shells aren't projected on, so their neighbours' counts and shares take in part of that weight.", "The d shell of Y is wide enough to take in part of the neighbours' states, so its weight in the filled states can be too high.", "The remaining notes are on the crystal's structure and ground state.", "The gap in r²SCAN is typically 20 to 30% too narrow, by our tests."], "values": {"filled_shells": {"K 3p": {"electrons_per_atom": 6.0, "centre_eV": -11.83, "lower_mark_eV": -12.0, "upper_mark_eV": -11.7}, "Y 4d": {"electrons_per_atom": 1.2, "centre_eV": -2.16, "lower_mark_eV": -3.7, "upper_mark_eV": -0.7}, "Ti 3d": {"electrons_per_atom": 2.0, "centre_eV": -2.89, "lower_mark_eV": -4.0, "upper_mark_eV": -1.4}, "O 2p": {"electrons_per_atom": 5.0, "centre_eV": -1.86, "lower_mark_eV": -3.7, "upper_mark_eV": -0.4}}, "shares_within_0.3_eV_of_the_valence_band_top_percent": {"O 2p": 94, "Y 4d": 2, "Ti 3d": 1, "the rest": 3}, "shares_within_0.3_eV_of_the_conduction_band_bottom_percent": {"Ti 3d": 93, "O 2p": 3, "Y 4d": 3, "the rest": 1}, "shares_of_the_highest_filled_state_percent": {"O 2p": 98, "Y 4d": 1, "the rest": 1}, "shares_of_the_lowest_empty_state_percent": {"Ti 3d": 95, "Y 4d": 4, "the rest": 1}}, "structure": {"cell": {"a": 12.873, "b": 5.46, "c": 5.357}, "sites": [["K", "4d", 0.0951, 0.0223, 0.25], ["Y", "4d", 0.3985, 0.0269, 0.25], ["Ti", "4d", 0.2549, 0.5075, 0.25], ["O", "4c", 0.272, 0.25, 0], ["O", "4c", 0.6995, 0.25, 0], ["O", "4d", 0.1198, 0.5345, 0.25], ["O", "4d", 0.4389, 0.4278, 0.25]], "relaxed_in": "r²SCAN", "starting_structure": "a guess, made by putting other elements into another crystal's structure, and relaxing or resizing it with learned potentials"}, "ground_state": {"method": "r²SCAN", "program": "our DFT code", "energy_above_hull_meV_per_atom": 0, "magnetic_order": "none"}, "notes_on_the_results": {"notes": ["The highest energy at which K 3p holds most of the states is −11.60 eV, and the next band begins 7.05 eV above that."]}, "run_times": {"this_property": ["Our DFT code, r²SCAN single point with density of states (28 atoms, 75 k-points, 550-point k-mesh for the density of states): 51 s on 16 vCPUs (Intel Xeon)."]}}